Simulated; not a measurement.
{"formula": "Ag9BS6", "space_group": "P1", "property": "band gap", "method": {"name": "HSE06, without phonons or spin–orbit coupling, but for the values that name the coupling", "program": "dft", "known_error": "In our tests on 80 compounds of Cu or Ag, HSE06 missed the measured gap by 0.35 eV on average, and was usually too narrow."}, "notes": ["HSE06's band edges were sought on its k-mesh, at points where the ground state's bands lie at or near their edges, and where its own levels pointed to a narrower gap. So a place that symmetry doesn't fix is usually taken from those bands, and is only rough.", "Coordinates of k are in the reciprocal axes of the conventional cell."], "values": {"band_gap_eV": 1.2, "gap_type": "indirect", "valence_top_at": "near k = (0.1, 0.14, −0.1)", "conduction_bottom_at": "Γ", "least_direct_gap_eV": 1.23, "least_direct_gap_at": "Γ", "band_gap_with_spin_orbit_eV": 1.17}, "structure": {"cell": {"a": 7.466, "b": 7.469, "c": 7.486, "alpha": 90.58, "beta": 119.22, "gamma": 119.44}, "sites": [["Ag", "1a", 0, 0, 0], ["Ag", "1a", 0.0145, 0.2612, 0.3816], ["Ag", "1a", 0.3261, 0.1055, 0.4981], ["Ag", "1a", 0.339, 0.3267, 0.8968], ["Ag", "1a", 0.4026, 0.7879, 0.3891], ["Ag", "1a", 0.5687, 0.5844, 0.6983], ["Ag", "1a", 0.7537, 0.389, 0.4617], ["Ag", "1a", 0.8292, 0.8147, 0.4182], ["Ag", "1a", 0.8626, 0.3636, 0.8887], ["B", "1a", 0.3856, 0.8637, 0.9057], ["S", "1a", 0.1652, 0.7628, 1.0017], ["S", "1a", 0.186, 0.7625, 0.5896], ["S", "1a", 0.3651, 0.3875, 0.3179], ["S", "1a", 0.5949, 0.7522, 1.0084], ["S", "1a", 0.6025, 0.1794, 0.0273], ["S", "1a", 0.8698, 0.1226, 0.6392]], "relaxed_in": "r²SCAN", "starting_structure": "a guess, made by putting other elements into another crystal's structure, and relaxing or resizing it with learned potentials"}, "ground_state": {"method": "r²SCAN", "program": "dft", "energy_above_hull_meV_per_atom": 0, "band_gap_eV": 0.66, "magnetic_order": "none"}, "notes_on_the_results": {"notes": ["At their nearest, the two edges' k-points lie 0.20 Å⁻¹ apart.", "The gap with spin–orbit coupling is HSE06's, less the 0.03 eV that the coupling takes from the gap in r²SCAN on this structure."]}, "run_times": {"this_property": ["HSE06 single point with band energies (16 atoms, 60 k-points, bands at 7 k-points): 73 s on 32 vCPUs (AMD EPYC).", "r²SCAN+SOC single point with band energies (16 atoms, 48 k-points, with a search for the band edges over many further k-points): 4.5 min on 16 vCPUs (Intel Xeon).", "Together these used 1.9 vCPU-hours.", "Of these, the runs added for a study of the band edges with spin–orbit coupling (methods run: r²SCAN+SOC) used 72 vCPU-minutes.", "A calculation may also rest on runs that weren't added for it."]}}